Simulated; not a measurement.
{"material": "P3₂21 CaIr₂P₂(0001) on R-3m RbHoO₂(0001)", "family": "junctions of semiconductors and insulators", "design": {"substrate": "RbHoO2", "film": "CaIr2P2", "fit": 1}, "method": "One abrupt interface between two stoichiometric slabs in vacuum, at 0 K, with the film strained to the substrate. Indices are on the axes of each space group's standard setting. Each crystal was relaxed beforehand in r²SCAN+rVV10 in VASP. The learned potential PET-MAD ranked its faces and endings, and with D3 chose the arrangement, and but for magnetic metals and some other magnets set the film's thinning and inner displacements and each slab's far face, which DFT holds as they are. r²SCAN+rVV10 in our DFT code (PAW, 480 eV, dipole correction) relaxed up to 6 Å on each side of the interface, and the same atoms of each slab alone, for up to three pairs of endings. The values are those of the pair with the highest work of separation less the cost of its two cuts, which is the potential's less what the bare slabs gain in DFT. Band edges are those of the unstrained bulk crystals in HSE06, plus any spin–orbit shift from r²SCAN in VASP, lined up by the atoms' potentials in each slab's middle, and followed to the interface along any field there.", "check_against_measurements": {"summary": "The valence offsets were compared with published measurements on 103 pairs, whatever face was measured, and the conduction offsets on 40, many of them derived from measured gaps. They were 0.91 and 0.93 eV off (root mean square). Half of the valence offsets were within 0.38 eV, but 19 missed by over 1 eV, and the worst by 3.9 eV. Sorted afterwards, those with a face that is said to be made neutral by a partly filled plane, or with a warning of a field, did no better than predicting no change, and those with a gap of over 6 eV were about 1.2 eV off. The work and the dipole are unchecked. About a fifth of the library was added after this comparison: most of its magnets, ordered alloys and semimetals, every crystal of over 24 atoms, and those with Pr, Nd or a noble gas.", "properties": {"valence offset": {"bar": "missed, with a mean error in a change of 0.92 eV, against a bar of 0.35 and 1.76 for predicting no change", "least_change_taken_as_resolved": "0.95 eV"}, "conduction offset": {"bar": "missed, with a mean error in a change of 0.70 eV, against a bar of 0.35 and 1.42 for predicting no change", "least_change_taken_as_resolved": "0.95 eV"}}}, "known_limit": "Where our DFT code holds a lanthanide's 4f shell in the core, it uses pslibrary's PAW files with an added f projector. That projector was set by agreement with VASP, so a repeat in VASP isn't wholly independent.", "warnings": ["The 4f electrons of Ho are held in the core, as for a trivalent atom, by pslibrary's PAW files with an added f projector that was set by agreement with VASP.", "Nothing tests how far the two crystals would react in time, or whether this interface could be grown. Other faces, endings or oxygen contents can give very different values."], "caution": "Some of these results are doubtful; see the notes after them.", "substrate": {"formula": "RbHoO2", "space_group": "R-3m", "lattice_lengths_A": [3.446, 3.446, 19.424], "face": "(0001)", "cells_in_the_ending": 2, "outer_planes_before_relaxing": "Rb, O₂ at 2.1 Å", "on_the_relaxed_bare_face": "each element's outermost atom lies at a depth of 0.0 Å for Rb, 1.8 Å for O and 2.9 Å for Ho", "hse06_gap_eV": 5.06, "r2scan_rvv10_gap_without_spin_orbit_coupling_eV": 4.07, "spin_orbit_coupling_included": true, "bare_ionisation_energy_eV": 2.21, "bare_electron_affinity_eV": -2.85}, "film": {"formula": "CaIr2P2", "space_group": "P3_221", "lattice_lengths_A": [6.59, 6.59, 7.04], "face": "(0001)", "cells_in_the_ending": 2, "outer_planes_before_relaxing": "Ir, P₂ at 0.9 Å, Ca₂Ir₂ at 1.2 Å, P₂ at 1.5 Å", "on_the_relaxed_bare_face": "each element's outermost atom lies at a depth of 0.0 Å for Ir, 0.4 Å for P and 0.7 Å for Ca", "note": "The lattice lengths are the unstrained crystal's, and the bare levels the strained film's.", "hse06_gap_eV": 0.67, "r2scan_rvv10_gap_without_spin_orbit_coupling_eV": 0.55, "spin_orbit_coupling_included": true, "bare_ionisation_energy_eV": 4.52, "bare_electron_affinity_eV": 3.84}, "fit": "2 cells of CaIr₂P₂(0001) on 8 of RbHoO₂(0001), with [2-1-10] along [1-210], in 82.2 Å² and 216 atoms; the film is strained by +4.6% and +4.6% in the plane and −3.4% along its normal", "values": {"valence_offset_eV": 0.53, "conduction_offset_eV": -3.86, "work_of_separation_J_per_m2": 0.41, "shortest_distance_across_A": 3.53, "interface_dipole_eV": 2.83, "alignment": "straddling (type I), with the lower conduction edge in CaIr₂P₂ and the higher valence edge in CaIr₂P₂"}, "standard_errors": {}, "definitions": {"valence_offset_eV": "The film's valence edge less the substrate's.", "conduction_offset_eV": "The film's conduction edge less the substrate's.", "work_of_separation_J_per_m2": "The energy to part the interface into two relaxed slabs, with the film still strained.", "shortest_distance_across_A": "The shortest distance between an atom of the substrate and one of the film.", "interface_dipole_eV": "How far joining raises the film's levels against the substrate's, from where a common vacuum level puts them."}, "search": ["the learned potential PET-MAD, with D3's dispersion, relaxed 32 placings, and has a work of separation of 0.54 J/m² for this one", "RbHoO₂(0001) is made neutral by a partly filled outer plane, and ends, before relaxing and in 2 cells of its face, in Rb, O₂ at 2.1 Å", "CaIr₂P₂(0001) is made neutral by a partly filled outer plane, and ends, before relaxing and in 2 cells of its face, in Ir, P₂ at 0.9 Å, Ca₂Ir₂ at 1.2 Å, P₂ at 1.5 Å", "CaIr₂P₂ is chiral, and the search may have laid it in either hand", "the potential has no spin, and was given Y in place of Ho"], "other_endings": [], "bonding": "shortest distance across 3.53 Å (P–Rb, the film's atom first); contacts within 1.17 times their covalent radii and 0.7 Å of both atoms' shortest: P–Rb 3.6 per nm² at 3.53–3.79 Å, Ir–Rb 4.9 per nm² at 3.61–4.15 Å", "structure": {"cell_A": [[-6.891, 0.0, 0.0], [0.0, -11.936, 0.0], [0.0, 0.0, 61.44]], "symbols": "Rb O O Ho Ho O O Rb Rb O O Ho Ho O O Rb Rb O O Ho Ho O O Rb Rb O O Ho Ho O O Rb Rb O O Ho Ho O O Rb Rb O O Ho Ho O O Rb Rb O O Ho Ho O O Rb Rb O O Ho Ho O O Rb Rb O O Ho Ho O O Rb Rb O O Ho Ho O O Rb Rb O O Ho Ho O O Rb Rb O O Ho Ho O O Rb Ir P P Ca Ir Ca Ir P P Ir Ir P P Ca Ir Ca Ir P P Ir Ir P P Ca Ir Ca Ir P P Ir Ir P P Ca Ir Ca Ir P P Ir Ir P P Ca Ir Ca Ir P P Ir Ir P P Ca Ir Ca Ir P P Ir Ir P P Ca Ir Ca Ir P P Ir Ir P P Ca Ir Ca Ir P P Ir Ir P P Ca Ir Ca Ir P P Ir Ir P P Ca Ir Ca Ir P P Ir Ir P P Ca Ir Ca Ir P P Ir Ir P P Ca Ir Ca Ir P P Ir", "substrate_atoms": 96, "positions_from_the_learned_potential_A": [[-5.3, -9.03, 6.71], [-6.85, -9.92, 8.66], [-3.51, -9.98, 8.55], [-3.44, -7.95, 9.65], [-5.18, -10.95, 9.8], [-5.15, -8.94, 10.93], [-0.04, -0.02, 10.87], [-3.45, -9.95, 12.97], [-6.89, -9.95, 12.97], [-5.17, -10.94, 15.07], [-3.45, -7.96, 15.07], [-6.89, -11.94, 16.21], [-5.17, -8.95, 16.21], [-3.45, -9.95, 17.35], [-6.89, -9.95, 17.35], [-3.45, -7.96, 19.45], [-5.17, -10.94, 19.45], [-5.2, -8.96, 21.43], [-6.86, -11.92, 21.47], [-0.02, -9.96, 22.73], [-3.44, -9.94, 22.61], [-3.5, -7.99, 23.72], [-5.12, -10.91, 23.79], [-5.1, -8.91, 25.73], [-0.13, -6.04, 6.71], [-1.68, -6.94, 8.66], [-5.24, -7.0, 8.55], [-5.16, -4.97, 9.65], [-0.02, -7.96, 9.8], [-6.87, -5.95, 10.93], [-1.76, -8.97, 10.87], [-5.17, -6.96, 12.97], [-1.72, -6.96, 12.97], [-6.89, -7.96, 15.07], [-5.17, -4.97, 15.07], [-1.72, -8.95, 16.21], [-6.89, -5.97, 16.21], [-5.17, -6.96, 17.35], [-1.72, -6.96, 17.35], [-5.17, -4.97, 19.45], [-6.89, -7.96, 19.45], [-0.03, -5.98, 21.43], [-1.7, -8.93, 21.47], [-1.74, -6.97, 22.75], [-5.17, -6.96, 22.61], [-5.22, -5.0, 23.72], [-6.85, -7.93, 23.8], [-6.84, -5.92, 25.76], [-3.57, -0.08, 6.71], [-5.13, -0.97, 8.66], [-1.79, -1.03, 8.55], [-1.72, -10.94, 9.65], [-3.46, -2.0, 9.8], [-3.43, -11.92, 10.93], [-5.21, -3.0, 10.87], [-1.72, -0.99, 12.97], [-5.17, -0.99, 12.97], [-3.45, -1.99, 15.07], [-1.72, -10.94, 15.07], [-5.17, -2.98, 16.21], [-3.45, -11.94, 16.21], [-1.72, -0.99, 17.35], [-5.17, -0.99, 17.35], [-1.72, -10.94, 19.45], [-3.45, -1.99, 19.45], [-3.47, -0.01, 21.42], [-5.14, -2.97, 21.48], [-5.19, -1.0, 22.74], [-1.72, -0.99, 22.6], [-1.77, -10.97, 23.71], [-3.39, -1.95, 23.8], [-3.33, -11.87, 25.74], [-1.85, -3.06, 6.71], [-3.41, -3.95, 8.66], [-0.07, -4.01, 8.55], [-6.89, -1.98, 9.65], [-1.74, -4.98, 9.8], [-1.7, -2.97, 10.93], [-3.48, -5.99, 10.87], [-6.89, -3.98, 12.97], [-3.45, -3.98, 12.97], [-1.72, -4.97, 15.07], [-6.89, -1.99, 15.07], [-3.45, -5.97, 16.21], [-1.72, -2.98, 16.21], [-6.89, -3.98, 17.35], [-3.45, -3.98, 17.35], [-6.89, -1.99, 19.45], [-1.72, -4.97, 19.45], [-1.75, -3.0, 21.43], [-3.42, -5.95, 21.48], [-3.46, -3.99, 22.75], [-6.89, -3.98, 22.61], [-0.05, -2.01, 23.71], [-1.68, -4.94, 23.81], [-1.58, -2.89, 25.74], [-6.04, -11.0, 54.73], [-4.53, -0.68, 54.49], [-1.16, -6.44, 54.51], [-1.41, -1.6, 54.11], [-6.83, -4.63, 54.13], [-5.14, -7.9, 54.13], [-3.48, -10.61, 54.12], [-4.52, -4.74, 54.05], [-1.15, -10.53, 53.98], [-4.61, -2.5, 53.11], [-1.29, -8.24, 53.11], [-6.63, -3.34, 52.26], [-3.2, -9.3, 52.24], [-5.7, -11.35, 51.88], [-1.98, -11.33, 51.93], [-2.3, -5.29, 51.97], [-5.4, -5.37, 51.94], [-3.21, -1.46, 51.66], [-6.7, -7.39, 51.66], [-1.19, -2.39, 50.82], [-4.69, -8.36, 50.82], [-1.07, -0.18, 49.96], [-4.52, -6.15, 49.96], [-5.02, -3.04, 49.68], [-3.43, -0.23, 49.68], [-1.57, -9.0, 49.68], [-6.88, -6.2, 49.68], [-1.13, -4.12, 49.38], [-4.58, -10.09, 49.38], [-6.37, -11.35, 48.55], [-2.92, -5.38, 48.55], [-4.54, -0.69, 47.71], [-1.1, -6.66, 47.71], [-1.59, -1.77, 47.41], [-6.87, -4.55, 47.41], [-5.04, -7.74, 47.41], [-3.43, -10.52, 47.41], [-4.49, -4.64, 47.12], [-1.05, -10.61, 47.12], [-4.69, -2.42, 46.27], [-1.24, -8.39, 46.27], [-6.68, -3.34, 45.44], [-3.23, -9.31, 45.44], [-5.68, -11.36, 45.14], [-2.0, -11.35, 45.15], [-2.23, -5.39, 45.14], [-5.45, -5.39, 45.15], [-3.23, -1.43, 44.85], [-6.68, -7.4, 44.85], [-1.23, -2.39, 44.01], [-4.68, -8.36, 44.01], [-1.07, -0.18, 43.16], [-4.52, -6.15, 43.16], [-5.02, -3.04, 42.88], [-3.43, -0.23, 42.88], [-1.57, -9.0, 42.88], [-6.88, -6.2, 42.88], [-1.13, -4.12, 42.58], [-4.58, -10.09, 42.58], [-6.37, -11.35, 41.75], [-2.92, -5.38, 41.75], [-4.54, -0.69, 40.91], [-1.1, -6.66, 40.91], [-1.59, -1.77, 40.61], [-6.87, -4.55, 40.61], [-5.04, -7.74, 40.61], [-3.43, -10.52, 40.61], [-4.49, -4.64, 40.32], [-1.05, -10.61, 40.32], [-4.69, -2.42, 39.47], [-1.24, -8.39, 39.47], [-6.68, -3.34, 38.64], [-3.23, -9.31, 38.64], [-5.68, -11.36, 38.34], [-2.0, -11.35, 38.35], [-2.23, -5.39, 38.34], [-5.45, -5.39, 38.35], [-3.23, -1.43, 38.05], [-6.68, -7.4, 38.05], [-1.23, -2.39, 37.21], [-4.68, -8.36, 37.21], [-1.07, -0.18, 36.36], [-4.52, -6.15, 36.36], [-5.02, -3.04, 36.08], [-3.43, -0.23, 36.08], [-1.57, -9.0, 36.08], [-6.88, -6.2, 36.08], [-1.13, -4.12, 35.78], [-4.58, -10.09, 35.78], [-6.37, -11.35, 34.95], [-2.92, -5.38, 34.95], [-4.54, -0.69, 34.11], [-1.1, -6.66, 34.11], [-1.59, -1.77, 33.81], [-6.87, -4.55, 33.81], [-5.04, -7.74, 33.81], [-3.43, -10.52, 33.81], [-4.51, -4.62, 33.54], [-1.06, -10.58, 33.53], [-4.6, -2.42, 32.67], [-1.21, -8.37, 32.66], [-6.64, -3.32, 31.84], [-3.25, -9.33, 31.84], [-5.73, -11.44, 31.53], [-1.94, -11.34, 31.55], [-2.25, -5.37, 31.6], [-5.41, -5.38, 31.57], [-3.16, -1.43, 31.25], [-6.61, -7.41, 31.26], [-1.14, -2.26, 30.4], [-4.73, -8.47, 30.37], [-1.05, -0.04, 29.43], [-4.57, -6.17, 29.49], [-4.84, -3.13, 29.42], [-3.36, -0.16, 29.36], [-1.69, -8.8, 29.42], [-0.0, -6.12, 29.37], [-1.05, -4.09, 29.03], [-4.6, -10.3, 28.97], [-2.56, -5.7, 28.74]], "relaxed_positions_A": [[-5.3, -9.03, 6.71], [-6.85, -9.92, 8.66], [-3.51, -9.98, 8.55], [-3.44, -7.95, 9.65], [-5.18, -10.95, 9.8], [-5.15, -8.94, 10.93], [-0.04, -0.02, 10.87], [-3.45, -9.95, 12.97], [-6.89, -9.95, 12.97], [-5.17, -10.94, 15.07], [-3.45, -7.96, 15.07], [-6.89, -11.94, 16.21], [-5.17, -8.95, 16.21], [-3.45, -9.95, 17.35], [-6.89, -9.95, 17.35], [-3.45, -7.96, 19.45], [-5.17, -10.94, 19.45], [-5.2, -8.96, 21.51], [-6.86, -11.91, 21.57], [-0.01, -9.94, 22.77], [-3.44, -9.93, 22.62], [-3.49, -7.98, 23.72], [-5.11, -10.89, 23.83], [-5.03, -8.81, 25.74], [-0.13, -6.04, 6.71], [-1.68, -6.94, 8.66], [-5.24, -7.0, 8.55], [-5.16, -4.97, 9.65], [-0.02, -7.96, 9.8], [-6.87, -5.95, 10.93], [-1.76, -8.97, 10.87], [-5.17, -6.96, 12.97], [-1.72, -6.96, 12.97], [-6.89, -7.96, 15.07], [-5.17, -4.97, 15.07], [-1.72, -8.95, 16.21], [-6.89, -5.97, 16.21], [-5.17, -6.96, 17.35], [-1.72, -6.96, 17.35], [-5.17, -4.97, 19.45], [-6.89, -7.96, 19.45], [-0.03, -5.98, 21.5], [-1.69, -8.93, 21.56], [-1.74, -6.96, 22.76], [-5.16, -6.95, 22.62], [-5.22, -4.99, 23.72], [-6.83, -7.91, 23.83], [-6.8, -5.88, 25.72], [-3.57, -0.08, 6.71], [-5.13, -0.97, 8.66], [-1.79, -1.03, 8.55], [-1.72, -10.94, 9.65], [-3.46, -2.0, 9.8], [-3.43, -11.92, 10.93], [-5.21, -3.0, 10.87], [-1.72, -0.99, 12.97], [-5.17, -0.99, 12.97], [-3.45, -1.99, 15.07], [-1.72, -10.94, 15.07], [-5.17, -2.98, 16.21], [-3.45, -11.94, 16.21], [-1.72, -0.99, 17.35], [-5.17, -0.99, 17.35], [-1.72, -10.94, 19.45], [-3.45, -1.99, 19.45], [-3.47, -0.01, 21.51], [-5.14, -2.95, 21.56], [-5.18, -0.99, 22.76], [-1.72, -0.98, 22.63], [-1.77, -10.96, 23.73], [-3.39, -1.95, 23.83], [-3.35, -11.85, 25.71], [-1.85, -3.06, 6.71], [-3.41, -3.95, 8.66], [-0.07, -4.01, 8.55], [-6.89, -1.98, 9.65], [-1.74, -4.98, 9.8], [-1.7, -2.97, 10.93], [-3.48, -5.99, 10.87], [-6.89, -3.98, 12.97], [-3.45, -3.98, 12.97], [-1.72, -4.97, 15.07], [-6.89, -1.99, 15.07], [-3.45, -5.97, 16.21], [-1.72, -2.98, 16.21], [-6.89, -3.98, 17.35], [-3.45, -3.98, 17.35], [-6.89, -1.99, 19.45], [-1.72, -4.97, 19.45], [-1.75, -2.99, 21.5], [-3.42, -5.94, 21.56], [-3.46, -3.98, 22.76], [-6.89, -3.96, 22.62], [-0.05, -2.01, 23.73], [-1.67, -4.92, 23.81], [-1.64, -2.9, 25.73], [-6.01, -11.02, 54.64], [-4.5, -0.71, 54.4], [-1.13, -6.46, 54.42], [-1.37, -1.62, 54.02], [-6.8, -4.66, 54.04], [-5.11, -7.92, 54.04], [-3.44, -10.63, 54.03], [-4.48, -4.76, 53.96], [-1.11, -10.56, 53.89], [-4.58, -2.53, 53.02], [-1.26, -8.27, 53.02], [-6.6, -3.37, 52.17], [-3.17, -9.33, 52.15], [-5.66, -11.38, 51.79], [-1.95, -11.35, 51.84], [-2.26, -5.32, 51.88], [-5.36, -5.4, 51.85], [-3.17, -1.49, 51.57], [-6.67, -7.42, 51.57], [-1.15, -2.41, 50.73], [-4.65, -8.39, 50.74], [-1.04, -0.2, 49.88], [-4.48, -6.17, 49.88], [-4.98, -3.06, 49.59], [-3.4, -0.26, 49.59], [-1.54, -9.03, 49.59], [-6.84, -6.23, 49.59], [-1.1, -4.14, 49.29], [-4.54, -10.11, 49.29], [-6.33, -11.37, 48.46], [-2.89, -5.41, 48.46], [-4.51, -0.72, 47.62], [-1.06, -6.69, 47.62], [-1.56, -1.8, 47.32], [-6.84, -4.58, 47.32], [-5.0, -7.77, 47.32], [-3.39, -10.54, 47.32], [-4.46, -4.67, 47.03], [-1.01, -10.64, 47.03], [-4.65, -2.45, 46.19], [-1.21, -8.42, 46.19], [-6.64, -3.37, 45.35], [-3.19, -9.33, 45.35], [-5.64, -11.38, 45.05], [-1.96, -11.38, 45.06], [-2.2, -5.42, 45.05], [-5.41, -5.41, 45.06], [-3.2, -1.45, 44.76], [-6.64, -7.42, 44.76], [-1.19, -2.42, 43.92], [-4.64, -8.39, 43.92], [-1.04, -0.2, 43.07], [-4.48, -6.17, 43.07], [-4.98, -3.06, 42.79], [-3.4, -0.26, 42.79], [-1.54, -9.03, 42.79], [-6.84, -6.23, 42.79], [-1.1, -4.14, 42.49], [-4.54, -10.11, 42.49], [-6.33, -11.37, 41.66], [-2.89, -5.41, 41.66], [-4.51, -0.72, 40.82], [-1.06, -6.69, 40.82], [-1.56, -1.8, 40.52], [-6.84, -4.58, 40.52], [-5.0, -7.77, 40.52], [-3.39, -10.54, 40.52], [-4.46, -4.67, 40.23], [-1.01, -10.64, 40.23], [-4.65, -2.45, 39.38], [-1.21, -8.42, 39.38], [-6.64, -3.37, 38.55], [-3.19, -9.33, 38.55], [-5.64, -11.38, 38.25], [-1.96, -11.38, 38.26], [-2.2, -5.42, 38.25], [-5.41, -5.41, 38.26], [-3.2, -1.45, 37.96], [-6.64, -7.42, 37.96], [-1.19, -2.42, 37.12], [-4.64, -8.39, 37.12], [-1.04, -0.2, 36.27], [-4.48, -6.17, 36.27], [-4.98, -3.06, 35.99], [-3.4, -0.26, 35.99], [-1.54, -9.03, 35.99], [-6.84, -6.23, 35.99], [-1.1, -4.14, 35.69], [-4.54, -10.11, 35.69], [-6.33, -11.37, 34.86], [-2.89, -5.41, 34.86], [-4.51, -0.72, 34.02], [-1.06, -6.69, 34.02], [-1.56, -1.8, 33.72], [-6.84, -4.58, 33.72], [-5.0, -7.77, 33.72], [-3.39, -10.54, 33.72], [-4.47, -4.67, 33.44], [-1.03, -10.62, 33.45], [-4.62, -2.49, 32.61], [-1.21, -8.44, 32.6], [-6.62, -3.38, 31.71], [-3.21, -9.36, 31.74], [-5.7, -11.48, 31.45], [-1.94, -11.39, 31.48], [-2.26, -5.5, 31.48], [-5.43, -5.46, 31.49], [-3.17, -1.5, 31.17], [-6.66, -7.47, 31.14], [-1.18, -2.31, 30.3], [-4.7, -8.45, 30.33], [-1.06, -0.1, 29.36], [-4.65, -6.23, 29.39], [-4.73, -3.23, 29.33], [-3.38, -0.19, 29.32], [-1.64, -8.91, 29.28], [-0.08, -6.1, 29.31], [-1.14, -4.16, 28.99], [-4.52, -10.3, 28.97], [-2.68, -5.71, 28.6]], "largest_force_eV_per_A": 0.023}, "notes_on_the_results": {"warnings": ["Alone, the slab of RbHoO₂ has states deep in its gap, as a face that isn't fully reconstructed does. Its bare levels, the dipole and the work may therefore be far from a real surface's, and so may the line-up where the crystals hardly bond.", "In the slab of CaIr₂P₂, the elements' potentials have shifted from the bulk's by amounts that differ by 0.36 eV, and their mean places its edges.", "Alone, the slab of CaIr₂P₂ has states deep in its gap, as a face that isn't fully reconstructed does. Its bare levels, the dipole and the work may therefore be far from a real surface's, and so may the line-up where the crystals hardly bond.", "The joined cell has next to no gap in r²SCAN, so the offsets depend on how the states there are filled."]}, "run_times": ["structure search with the learned potential PET-MAD and D3 (216 atoms): 268 s on 16 vCPUs (AMD EPYC).", "r²SCAN+rVV10 potentials and edges of a bulk crystal in our DFT code, 2 runs (4 to 15 atoms): 5 to 7 s each on 16 vCPUs (AMD EPYC).", "HSE06 band edges of a bulk crystal in our DFT code (4 atoms): 18 s on 16 vCPUs (AMD EPYC).", "HSE06 band edges of a bulk crystal in our DFT code (15 atoms): 17 s on 60 vCPUs (AMD EPYC).", "r²SCAN+rVV10 relaxation of a slab in our DFT code, 3 runs (96 to 216 atoms): 183 to 2,714 s each on 16 vCPUs (Intel Xeon).", "r²SCAN+rVV10 single point of a slab in our DFT code, 3 runs (96 to 216 atoms): 96 to 920 s each on 16 vCPUs (Intel Xeon)."]}